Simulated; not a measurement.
{"series": "Adsorption of H2O on F-ended (0001) faces of semiconductors", "what_changes": "the compound", "about": "These values are gathered from the members' own records, and the series may have further members that aren't given here. A pair of members is compared in the methods that have both. The methods disagree on it if two put it in opposite orders, each by more than any stated margin, and it's otherwise too close to tell if one is within that margin. Signs are counted likewise. A percentage is null where the mean size is within the margin. Agreement between methods doesn't show that they're right.", "quantities": [{"quantity": "adsorption energy, in eV", "methods_and_checks": ["Plane-wave PAW DFT, with one adsorbate in a periodic slab's cell. A learned potential proposed the poses, r²SCAN+rVV10 relaxed the best, and the other functionals took its lowest structure, which they relaxed again on metals and left as it was elsewhere, so another form may be lower in them. Each value is for the lowest structure found in which the adsorbate stays whole, counted from the clean slab and the free adsorbate, and is negative for binding. A member that reacted in every start, or in effect in its lowest structure, is missing. Reactions weren't searched for and no barrier was calculated, so a member with no remark on a lower product may be only metastable too. Members can also differ in their cell, as each one's coverage shows, and unlike surfaces in their slab's thickness and in how fully they're ended."], "members": [{"member": "AlN(0001), with three F for every four top Al atoms", "note": "1.0 per nm²; O bonded to the surface's Al at 1.85 Å, hydrogen-bonded, with 3 Al–F bonds of the slab opened; its class is unchecked against measurements", "r²SCAN+rVV10": -2.35, "rev-vdW-DF2": -2.04, "RPBE-D3": -1.98, "HSE06-D3": -2.28, "ωB97M-V": -2.19}, {"member": "GaN(0001), with three F for every four top Ga atoms", "note": "1.0 per nm²; O bonded to the surface's Ga at 1.93 Å, hydrogen-bonded, with 2 Ga–F bonds of the slab opened; its class is unchecked against measurements", "r²SCAN+rVV10": -1.94, "rev-vdW-DF2": -1.67, "RPBE-D3": -1.57, "HSE06-D3": -1.9, "ωB97M-V": -1.85}, {"member": "fluorinated wurtzite ZnO(0001), with 5.6 bridging F per nm²", "note": "0.9 per nm²; O bonded to the surface's Zn at 2.03 Å, hydrogen-bonded, with 2 Zn–F bonds of the slab opened; its class is unchecked against measurements", "r²SCAN+rVV10": -1.15, "rev-vdW-DF2": -1.0, "RPBE-D3": -0.95, "HSE06-D3": -1.08, "ωB97M-V": -1.06}], "agreement": {"margin": 0.05, "all methods": {"on_each_member's_sign": {"agree": 3, "disagree": 0}, "on_each_pair's_order": {"agree": 3, "disagree": 0}}, "rev-vdW-DF2 against r²SCAN+rVV10": {"on_each_member's_sign": {"agree": 3, "disagree": 0}, "on_each_pair's_order": {"agree": 3, "disagree": 0}, "mean_difference": 0.243, "mean_absolute_difference_as_percent_of_the_mean_size": 13.4, "mean_absolute_difference_in_changes_between_members_as_percent_of_their_mean_size": 13.3}, "RPBE-D3 against r²SCAN+rVV10": {"on_each_member's_sign": {"agree": 3, "disagree": 0}, "on_each_pair's_order": {"agree": 3, "disagree": 0}, "mean_difference": 0.313, "mean_absolute_difference_as_percent_of_the_mean_size": 17.3, "mean_absolute_difference_in_changes_between_members_as_percent_of_their_mean_size": 14.2}, "HSE06-D3 against r²SCAN+rVV10": {"on_each_member's_sign": {"agree": 3, "disagree": 0}, "on_each_pair's_order": {"agree": 3, "disagree": 0}, "mean_difference": 0.06, "mean_absolute_difference_as_percent_of_the_mean_size": 3.3, "mean_absolute_difference_in_changes_between_members_as_percent_of_their_mean_size": 2.5}, "ωB97M-V against r²SCAN+rVV10": {"on_each_member's_sign": {"agree": 3, "disagree": 0}, "on_each_pair's_order": {"agree": 3, "disagree": 0}, "mean_difference": 0.113, "mean_absolute_difference_as_percent_of_the_mean_size": 6.2, "mean_absolute_difference_in_changes_between_members_as_percent_of_their_mean_size": 5.8}}}]}